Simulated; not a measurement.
{"material": "Pm-3m PaIr₃(110) on P-4m2 InGaAs₂(100) [zincblende (110)]", "family": "metals on semiconductors and insulators", "design": {"substrate": "InGaAs2", "film": "PaIr3", "fit": 1}, "method": "One abrupt interface between two stoichiometric slabs in vacuum, at 0 K, with the film strained to the substrate. Indices are on the axes of each space group's standard setting. Each crystal was relaxed beforehand in r²SCAN+rVV10 in VASP. The learned potential PET-MAD ranked its faces and endings, and with D3 chose the arrangement, and but for magnetic metals and some other magnets set the film's thinning and inner displacements and each slab's far face, which DFT holds as they are. r²SCAN+rVV10 in our DFT code (PAW, 480 eV, dipole correction) relaxed up to 6 Å on each side of the interface, and the same atoms of each slab alone, for up to three pairs of endings. The values are those of the pair with the highest work of separation less the cost of its two cuts, which is the potential's less what the bare slabs gain in DFT. Band edges are those of the unstrained bulk crystals in HSE06, plus any spin–orbit shift from r²SCAN in VASP, lined up by the atoms' potentials in each slab's middle, and followed to the interface along any field there.", "check_against_measurements": {"summary": "The barriers were compared with published measurements on 249 pairs, whatever face was measured and with a pair's two barriers related by its measured gap, and were 0.45 eV off for electrons and 0.53 for holes (root mean square), with the largest misses on wide gaps. Their differences between two substrates under one metal beat predicting none, though for electrons only narrowly without the gaps of over 5 eV, but those between two metals on one substrate didn't: they were 0.44 eV off against 0.38, though 70% of those measured at 0.2 eV or more had the right sign. The works were compared with those of 62 pairs, mostly from liquid drops on ceramics or glass and then raised by 28% (the median by which the solid metals' calculated surface energies exceed their liquids' measured surface tensions), and were 0.76 J/m² too high on average, most of all on nitrides, SiC and diamond, and their differences were worse than predicting none (1.04 against 0.54 J/m²). The dipole is unchecked. Where two metals' barriers were calculated to differ by 0.65 eV or more, the measured difference was typically a third of that, so a ranking of metals is the calculation's, and may not hold in real contacts. The 25 electron barriers that were calculated at 0.6 eV or less, with 1.5 eV or more for holes, were 0.5 eV too low on average. About a fifth of the library was added after this comparison: most of its magnets, ordered alloys and semimetals, every crystal of over 24 atoms, and those with Pr, Nd or a noble gas. Eleven electron barriers with those metals, seven of them Cr's, were then 0.77 eV off, or 0.43 without Cr on BN, which was 2.2 eV too low. Three more were stopped unfinished.", "properties": {"electron barrier": {"bar": "missed, with an error in a change of substrate of 0.63 eV, against a bar of 0.40 and 1.31 for predicting no change", "least_change_taken_as_resolved": "0.65 eV"}, "hole barrier": {"bar": "missed, with an error in a change of substrate of 0.80 eV, against a bar of 0.40 and 1.71 for predicting no change", "least_change_taken_as_resolved": "0.8 eV"}}, "failed": {"a barrier's change between two metals on one substrate": "an error of 0.44 eV, against a bar of 0.40 and 0.38 for predicting no change", "work of separation": "an error in a change of 1.04 J/m², against a bar of 0.45 and 0.54 for predicting no change"}}, "known_limit": "Against measurements of liquid metals on crystals with a gap, this method's works of separation did worse than predicting no change. They are those of ideal, clean faces, and can be many times the measured ones, above all on diamond, SiC and nitrides.", "warnings": ["Under this face, InGaAs₂'s ordered cell has planes with unlike shares of In and Ga, where a random alloy's are alike. So its bare levels and the values belong to this ordering and ending, and needn't be the alloy's.", "InGaAs₂ is a small ordered cell, which stands for a crystal whose mixed atoms are usually disordered. Its gap and band edges may differ from a random one's by a few tenths of an eV.", "Nothing tests how far the two crystals would react in time, or whether this interface could be grown. Other faces, endings or oxygen contents can give very different values."], "caution": "Some of these results are doubtful; see the notes after them.", "substrate": {"formula": "InGaAs2", "space_group": "P-4m2", "lattice_lengths_A": [4.129, 4.129, 5.929], "face": "(100)", "cells_in_the_ending": 1, "outer_planes_before_relaxing": "InAs, GaAs at 2.1 Å", "on_the_relaxed_bare_face": "each element's outermost atom lies at a depth of 0.0 Å for As, 0.6 Å for In and 2.2 Å for Ga", "hse06_gap_eV": 0.56, "r2scan_rvv10_gap_without_spin_orbit_coupling_eV": 0.33, "spin_orbit_coupling_included": true, "bare_ionisation_energy_eV": 4.96, "bare_electron_affinity_eV": 4.4}, "film": {"formula": "PaIr3", "space_group": "Pm-3m", "lattice_lengths_A": [4.049, 4.049, 4.049], "face": "(110)", "cells_in_the_ending": 1, "outer_planes_before_relaxing": "Ir₂, PaIr at 1.4 Å, Ir₂ at 2.9 Å", "on_the_relaxed_bare_face": "each element's outermost atom lies at a depth of 0.0 Å for Ir and 1.1 Å for Pa", "note": "The lattice lengths are the unstrained crystal's, and the bare levels the strained film's.", "bare_work_function_eV": 4.51}, "fit": "1 cell of PaIr₃(110) on 1 of InGaAs₂(100), with [001] along [010], in 24.5 Å² and 44 atoms; the film is strained by +3.5% and +2.0% in the plane and −2.1% along its normal", "values": {"electron_barrier_eV": -0.21, "hole_barrier_eV": 0.77, "work_of_separation_J_per_m2": 3.2, "shortest_distance_across_A": 2.34, "interface_dipole_eV": 0.32}, "standard_errors": {"work_of_separation_J_per_m2": 0.05, "electron_barrier_eV": 0.23, "hole_barrier_eV": 0.23, "interface_dipole_eV": 0.28, "shortest_distance_across_A": 0.01}, "definitions": {"electron_barrier_eV": "The substrate's conduction edge less the Fermi level.", "hole_barrier_eV": "The Fermi level less the substrate's valence edge.", "work_of_separation_J_per_m2": "The energy to part the interface into two relaxed slabs, with the film still strained.", "shortest_distance_across_A": "The shortest distance between an atom of the substrate and one of the film.", "interface_dipole_eV": "How far joining raises the film's levels against the substrate's, from where a common vacuum level puts them.", "standard_errors": "Rough allowances for tied endings, a field in a slab, charge in r²SCAN's bands or a semimetal's gap on the k-mesh. They aren't statistical, and leave out the method's own error."}, "search": ["the learned potential PET-MAD, with D3's dispersion, relaxed 64 placings of 6 pairs of endings, and has a work of separation of 3.40 J/m² for this one", "InGaAs₂ ends, before relaxing and in one cell of its face, in InAs, GaAs at 2.1 Å", "PaIr₃ ends, before relaxing and in one cell of its face, in Ir₂, PaIr at 1.4 Å, Ir₂ at 2.9 Å", "InGaAs₂'s indices are on its ordered cell's axes, and its (100) is the (110) face of its parent zincblende"], "other_endings": ["in the same DFT with InGaAs₂ ending in GaAs, InAs at 2.1 Å, which ranks 0.09 J/m² behind: electron barrier −0.05 eV, hole barrier 0.61 eV, dipole −0.06 eV and work of separation 3.11 J/m², with a bare ionisation energy of 5.18 eV for InGaAs₂ and Ir–As nearest across (its joined cell's furthest atom, of Ga, moved 1.14 Å; less sure, for charge in r²SCAN's own bands, a negative barrier and the start of a reaction or of mixing)", "in the same DFT with PaIr₃ ending in Ir, PaIr at 1.4 Å, Ir₂ at 2.9 Å (the cut goes through a plane of Ir₂, and leaves it partly filled, with Ir), which ranks 0.49 J/m² behind: electron barrier 0.32 eV, hole barrier 0.24 eV, dipole −0.64 eV and work of separation 2.87 J/m², with a bare work function of 4.07 eV for PaIr₃ and Ir–As nearest across (its joined cell's furthest atom, of In, moved 1.54 Å; less sure, for a rearranged joined cell and the start of a reaction or of mixing)", "another pair of endings ties with the first, in this ranking or in the potential's alone, so its values could have come first"], "bonding": "shortest distance across 2.34 Å (Ir–As, the film's atom first); contacts within 1.17 times their covalent radii and 0.7 Å of both atoms' shortest: Ir–As 8.2 per nm² at 2.34 Å, Ir–In 20.4 per nm² at 2.78–2.84 Å", "structure": {"cell_A": [[4.129, 0.0, 0.0], [0.0, 5.929, 0.0], [0.0, 0.0, 50.4]], "symbols": "Ga As In As Ga As In As Ga As In As Ga As In As Ga As In As Ga As In As Pa Ir Ir Ir Pa Ir Ir Ir Pa Ir Ir Ir Pa Ir Ir Ir Pa Ir Ir Ir", "substrate_atoms": 24, "positions_from_the_learned_potential_A": [[2.06, 2.57, 7.27], [4.12, 1.47, 6.5], [0.0, 0.03, 8.74], [2.06, 4.35, 8.93], [2.07, 2.94, 10.97], [0.0, 1.56, 10.91], [0.0, 0.0, 13.01], [2.06, 4.33, 13.01], [2.06, 2.96, 15.07], [0.0, 1.6, 15.07], [0.0, 0.0, 17.14], [2.06, 4.33, 17.14], [2.06, 2.96, 19.2], [0.0, 1.6, 19.2], [0.0, 0.0, 21.27], [2.06, 4.33, 21.27], [2.06, 2.96, 23.33], [0.0, 1.6, 23.33], [4.13, 0.02, 25.4], [2.06, 4.37, 25.36], [2.07, 2.95, 27.34], [0.0, 1.59, 27.5], [4.12, 0.83, 30.02], [2.07, 3.86, 29.66], [4.12, 3.86, 43.9], [4.12, 0.89, 43.82], [2.06, 2.45, 42.7], [2.05, 5.28, 42.7], [4.12, 0.9, 41.2], [4.12, 3.86, 41.17], [2.06, 5.35, 39.78], [2.06, 2.39, 39.78], [4.12, 3.87, 38.38], [4.12, 0.9, 38.38], [2.06, 2.39, 36.97], [2.06, 5.35, 36.97], [4.12, 0.9, 35.56], [4.12, 3.87, 35.54], [2.06, 5.32, 34.16], [2.06, 2.41, 34.18], [4.12, 3.86, 32.66], [4.13, 0.9, 32.83], [2.06, 2.28, 31.41], [2.06, 5.47, 31.38]], "relaxed_positions_A": [[2.06, 2.57, 7.27], [4.12, 1.47, 6.5], [0.0, 0.03, 8.74], [2.06, 4.35, 8.93], [2.07, 2.94, 10.97], [0.0, 1.56, 10.91], [0.0, 0.0, 13.01], [2.06, 4.33, 13.01], [2.06, 2.96, 15.07], [0.0, 1.6, 15.07], [0.0, 0.0, 17.14], [2.06, 4.33, 17.14], [2.06, 2.96, 19.2], [0.0, 1.6, 19.2], [0.0, 0.0, 21.27], [2.06, 4.33, 21.27], [2.06, 2.96, 23.33], [0.0, 1.6, 23.33], [4.13, 0.01, 25.41], [2.06, 4.36, 25.37], [2.06, 2.94, 27.37], [-0.0, 1.58, 27.5], [4.13, 0.85, 30.04], [2.06, 3.85, 29.75], [4.12, 3.86, 43.88], [4.12, 0.89, 43.79], [2.06, 2.44, 42.68], [2.05, 5.27, 42.68], [4.12, 0.89, 41.17], [4.12, 3.86, 41.15], [2.06, 5.34, 39.76], [2.06, 2.38, 39.76], [4.13, 3.87, 38.35], [4.13, 0.9, 38.35], [2.06, 2.38, 36.95], [2.06, 5.35, 36.95], [4.13, 0.9, 35.55], [4.13, 3.87, 35.53], [2.06, 5.31, 34.15], [2.06, 2.43, 34.16], [4.13, 3.86, 32.65], [4.13, 0.9, 32.84], [2.06, 2.23, 31.43], [2.06, 5.5, 31.4]], "largest_force_eV_per_A": 0.021}, "notes_on_the_results": {"warnings": ["The Fermi level has reached r²SCAN's own conduction band, whose carriers hold it back, so the barriers are less sure. The edges are read just behind the relaxed atoms.", "A negative barrier's size isn't reliable, since the edges were corrected after the charge had settled, and the k-mesh misses the band's extremum. It means that there is little or no barrier, and that the other is about the gap.", "The crystals have begun to react or mix, and the values include that. These atoms have lost at least half of their shortest bonds to their own crystal, and are bonded to the other: 1 In of InGaAs₂ (from As to Ir) and 1 As of InGaAs₂ (from In to Ir)."]}, "run_times": ["structure search with the learned potential PET-MAD and D3 (44 atoms): 135 s on 16 vCPUs (AMD EPYC).", "r²SCAN+rVV10 potentials and edges of a bulk crystal in our DFT code (4 atoms): 6 s on 16 vCPUs (AMD EPYC).", "HSE06 band edges of a bulk crystal in our DFT code (4 atoms): 7 s on 16 vCPUs (AMD EPYC).", "r²SCAN+rVV10 relaxation of a slab in our DFT code, 5 runs (20 to 44 atoms): 138 to 784 s each on 16 vCPUs (AMD EPYC).", "r²SCAN+rVV10 single point of a slab in our DFT code, 5 runs (20 to 44 atoms): 90 to 551 s each on 16 vCPUs (AMD EPYC).", "r²SCAN+rVV10 relaxation of a slab in our DFT code, 2 runs (24 atoms): 32 to 33 s each on 16 vCPUs (AMD EPYC).", "r²SCAN+rVV10 single point of a slab in our DFT code, 2 runs (24 atoms): 34 to 48 s each on 16 vCPUs (AMD EPYC)."]}